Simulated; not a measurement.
{"film": "amorphous InGaZnO₄", "defect": "an oxygen vacancy", "series": "Oxygen vacancies in amorphous InGaZnO₄, from site to site", "method": "Plane-wave PAW DFT in our DFT code, at the one k-point (¼, ¼, ¼) and at the film's own fixed lattice. r²SCAN found the structures, with the middle of a smooth cutoff at 330 eV in the searches and then at 540 eV. HSE06, DD-PBE0 and HISS are single points at those structures, at 510 eV. DD-PBE0 has 1/ε∞ = 0.276 of exact exchange, by the film's calculated ε∞, and HISS is a double range-separated hybrid. An even number of electrons was relaxed without spin, and then tested for a lower magnetic state in r²SCAN, but in the hybrids only at saddles with a narrow gap. \"HSE06, relaxed\" is no single point, but has each structure converged again in HSE06. At each charge DFT relaxed starting structures about the site, and for a full shell that stayed there a learned potential proposed more. The lowest form at the site was taken, which needn't be the lowest in the cell. Where hops were searched, it then settled, step by step, into any lower minimum that it reaches with its electrons kept, either over less than 0.2 eV or, if that minimum is no hop away, by a way no higher than its lowest hop. Values are for the settled form unless they say otherwise. A vacancy lies at that O site of the perfect film which is left over when all O are matched to those by the least movement, so it can move while trapped electrons stay on some of the same metals. An ionised one often settles at another site, and its main level then includes that move. Annealing, which wasn't done, would let an ionised one find lower sites and the glass close up further about it, and so raise its levels. A hop moves an O or H by over 1.5 Å to another site, or changes what an H is bonded to. It keeps any trapped electrons at every minimum and saddle on its way, and in r²SCAN has a barrier back of at least 0.15 eV. Its barrier is r²SCAN's highest saddle over the start, with no zero-point energy or correction for images. Where it has several, those within 0.1 eV of that one were tested too, and some lower ones, as where its prefactor is large. Its rate adds the waiting time over any of them that lengthens the wait by a quarter or more in some method. An untested one may still be the slowest. A rate is along that one way, and counts no time in any minimum but the start. A hop's end may fall further. A single hop may be undone, so these aren't the activation energies of diffusion. Climbing-image nudged elastic bands (NEBs) ran towards the likeliest neighbouring minima. A saddle was sought at each hump, and any that converged was relaxed down both sides, until saddles, or NEBs with no hump, joined the two ends, or a few rounds had run. The lowest hops found are given, with each sort of end in turn. Rates are from harmonic transition-state theory with quantum modes and no thermal expansion, times Skodje and Truhlar's tunnelling factor for a parabolic barrier. A prefactor is one saddle's rate divided by exp(−barrier/kT), so it includes the zero-point energy, which the barrier leaves out. Every method's rate has r²SCAN's prefactor, in which any other mode within 15 cm⁻¹ of zero counts as 15. The modes are the whole cell's, at the lower cutoff. Structures and charges are r²SCAN's. In, Ga and Zn count as bonded to O within 2.65, 2.35 and 2.5 Å, and to H within 2.45, 2.2 and 2.25. A bond to O is broken or made if it passes that by 0.15 Å on both sides. Coordinates are in Å from the O, the vacant site, the H or the middle of two H.", "film's_making": "The film is modelled by 8 cubic, periodic and stoichiometric cells of 168 atoms, with no surface and no hydrogen of their own. A learned potential cooled each from a melt, at 10 K/ps from 1,900 to 700 K, at no pressure. r²SCAN relaxed the cells to zero pressure, though a cube keeps a shear stress of about 1 GPa, and aged them: it put a vacancy (neutral, and +2) or a proton at each O, or a hydride beside each metal atom, relaxed, undid that and relaxed again, and kept any form that was over 0.04 eV lower with no O–O or metal–metal bond. A wider search can still find lower ones. A sputtered or ALD film isn't made so, and its structure may differ.", "known_errors": "At 34 sites r²SCAN's search was repeated with twice the effort and another seed. Of their 50 lowest barriers, 37 stayed within 0.05 eV. The rest moved by a median of 24%, and three several-fold, mostly as the defect began in another form. At the full cutoff and with opposite finite differences, 12 hops' r²SCAN prefactors moved by 0.08 of a decade (root mean square; 20%), but the harmonic approximation itself wasn't tested. Converged again in cells eight times as large, in r²SCAN at the lower cutoff, 61 barriers moved by 0.10 eV (root mean square; 12% of their mean), and most where the defect rearranges the film widely. Nine more had saddles whose filled level lay over r²SCAN's conduction edge or within 0.3 eV of it, and at least four of those ionised. Even with their electrons kept at the defect, the nine fell by 25% on average (17% in HSE06 at those structures), and two by over 75%. At the same structures, 31 r²SCAN barriers differed in VASP by 0.05 eV (root mean square; 6%). Against the RPA at the same structures, 36 barriers of defects with H were on average 12% lower in r²SCAN, and 7 to 8% in HSE06 and DD-PBE0, while HISS's scattered by 12%. For 24 of bare vacancies, the root mean square difference was 5% in HSE06 and DD-PBE0, 10% in r²SCAN and 14% in HISS. ", "lab_check": "We found no measured barrier or rate that is known to be this defect's, so these values are unchecked. Models of films' anneals and transistors' drift that were built on like calculations have missed their tests against measurements.", "cell": {"atoms": "In24 Ga24 Zn24 O96", "side_Å": 12.75, "film's_density_g/cm³": 5.84}, "site": "cell 6, site 119 (In3Zn), an O that was chosen at random, apart from its cell's others", "charges": [{"charge": "+2", "start": {"vacant_O_site_in_the_perfect_film,_which_isn't_the_chosen_one": {"its_metals_(and_how_many_O_each_has)": "Zn at 1.91 Å (5 O), In at 2.04 Å (5 O), In at 2.10 Å (6 O)", "Bader_charge_e": -1.27, "electron's_potential_energy_over_the_mean_at_O_eV": 1.05}}, "search": "28 relaxations at neighbouring places, 50 NEBs and 60 saddles, after pooling with another search in this cell", "hops": [{"hop": "the vacancy moves", "saddles_on_the_way": 3, "film's_change": {"furthest_move": "O by 2.65 Å", "move_over_0.5_Å": "13 O, 2 Ga, 5 Zn and 1 In", "bonds_broken": "1 In–O, 3 Ga–O and 6 Zn–O", "bonds_made": "5 In–O, 2 Ga–O and 2 Zn–O"}, "saddle": {"its_unstable_mode_moves_most": "O", "moving_O's_metals": "In at 2.10 Å (5 O), Ga at 2.16 Å (5 O), In at 2.24 Å (6 O)", "atoms_within_3.5_Å_of_the_moving_O_xyz": "O 0.00 0.00 0.00; In 1.38 -0.43 1.52; Ga -1.90 -0.22 -1.02; In 0.89 0.96 -1.82; Ga -0.74 2.29 0.26; O -1.32 1.54 -1.39; O -1.57 -2.06 -1.02; Zn 0.30 -2.79 -0.44; O 0.92 2.76 -0.34; O 2.81 0.92 -0.92; O 0.41 -2.70 1.61; O 2.24 1.45 1.75; O -3.35 0.07 0.23; O -0.81 2.68 2.01; O 0.26 -0.33 3.44", "imaginary_wavenumber_cm⁻¹": 108}, "end": {"metals_about_the_emptied_site": "InGaZn2"}, "end_over_the_start_eV": {"r²SCAN": 0.39, "HSE06": 0.4, "DD-PBE0": 0.36, "HISS": 0.18, "HSE06, relaxed": 0.41}, "barrier_eV": {"r²SCAN": 0.7, "HSE06": 0.81, "DD-PBE0": 0.8, "HISS": 0.77, "HSE06, relaxed": 0.82}, "barrier's_range_across_methods": {"eV": 0.12, "percent_of_their_mean": 15}, "zero-point_change_eV": -0.01, "rates": {"100 °C": {"prefactor_THz": 13.0, "log10_of_the_rate_per_second": {"r²SCAN": 3.6, "HSE06": 2.2, "DD-PBE0": 2.3, "HISS": 2.7, "HSE06, relaxed": 2.0}, "range_in_decades": 1.6}, "250 °C": {"prefactor_THz": 15.0, "log10_of_the_rate_per_second": {"r²SCAN": 6.4, "HSE06": 5.4, "DD-PBE0": 5.5, "HISS": 5.7, "HSE06, relaxed": 5.2}, "range_in_decades": 1.1}, "400 °C": {"prefactor_THz": 15.0, "log10_of_the_rate_per_second": {"r²SCAN": 7.9, "HSE06": 7.1, "DD-PBE0": 7.2, "HISS": 7.4, "HSE06, relaxed": 7.0}, "range_in_decades": 0.9}}}, {"hop": "the vacancy moves", "saddles_on_the_way": 2, "film's_change": {"furthest_move": "O by 2.58 Å", "move_over_0.5_Å": "10 O, 1 In, 1 Ga and 1 Zn", "bonds_broken": "3 In–O, 4 Ga–O and 4 Zn–O", "bonds_made": "7 In–O, 2 Ga–O and 2 Zn–O"}, "saddle": {"its_unstable_mode_moves_most": "O", "moving_O's_metals": "Ga at 1.82 Å (4 O), Ga at 1.83 Å (4 O), Zn at 2.41 Å (5 O)", "atoms_within_3.5_Å_of_the_moving_O_xyz": "O 0.00 0.00 0.00; Ga -0.43 1.74 -0.30; Ga 1.23 -1.21 -0.60; Zn -1.63 -1.50 -0.95; O 0.27 -1.66 -2.12; O 1.04 -2.48 0.72; O 0.72 2.62 0.78; Zn 1.10 1.49 2.17; O -2.10 1.92 0.46; O -2.76 -1.08 0.52; O -0.65 2.20 -2.05; Zn 0.92 -1.53 2.53; In -0.58 0.23 -3.09; O 2.86 -0.82 -1.30; O 0.31 0.34 3.45", "imaginary_wavenumber_cm⁻¹": 123}, "end": {"metals_about_the_emptied_site": "Ga2Zn2"}, "end_over_the_start_eV": {"r²SCAN": 0.21, "HSE06": 0.28, "DD-PBE0": 0.26, "HISS": 0.19, "HSE06, relaxed": 0.28}, "barrier_eV": {"r²SCAN": 1.09, "HSE06": 1.2, "DD-PBE0": 1.2, "HISS": 1.21, "HSE06, relaxed": 1.2}, "barrier's_range_across_methods": {"eV": 0.11, "percent_of_their_mean": 10}, "zero-point_change_eV": -0.01, "rates": {"100 °C": {"prefactor_THz": 42.0, "log10_of_the_rate_per_second": {"r²SCAN": -1.1, "HSE06": -2.5, "DD-PBE0": -2.5, "HISS": -2.7, "HSE06, relaxed": -2.6}, "range_in_decades": 1.5}, "250 °C": {"prefactor_THz": 46.0, "log10_of_the_rate_per_second": {"r²SCAN": 3.1, "HSE06": 2.1, "DD-PBE0": 2.1, "HISS": 2.0, "HSE06, relaxed": 2.1}, "range_in_decades": 1.1}, "400 °C": {"prefactor_THz": 48.0, "log10_of_the_rate_per_second": {"r²SCAN": 5.5, "HSE06": 4.7, "DD-PBE0": 4.7, "HISS": 4.7, "HSE06, relaxed": 4.7}, "range_in_decades": 0.8}}}, {"hop": "the vacancy moves", "saddles_on_the_way": 3, "at_the_highest": "a rearrangement on the way", "film's_change": {"furthest_move": "O by 2.43 Å", "move_over_0.5_Å": "1 O and 1 Ga", "bonds_broken": "2 Ga–O", "bonds_made": "3 In–O and 1 Ga–O"}, "saddle": {"its_unstable_mode_moves_most": "Ga", "moving_O's_metals": "Zn at 1.89 Å (4 O), In at 2.20 Å (5 O), In at 2.41 Å (6 O)", "atoms_within_3.5_Å_of_the_moving_O_xyz": "O 0.00 0.00 0.00; Zn -0.88 -0.96 1.36; In -0.33 2.17 -0.08; In 1.64 0.42 -1.71; O 0.17 1.83 -2.06; Ga -0.65 -1.96 -1.97; O 1.07 -1.51 -2.33; O 3.01 -0.18 0.09; O -2.89 -0.26 0.93; O 1.44 2.54 1.06; O -2.12 -1.01 -2.15; Ga 2.69 -1.75 1.01; O 1.36 -2.23 2.19; O -2.08 2.64 0.93", "imaginary_wavenumber_cm⁻¹": 122}, "end": {"metals_about_the_emptied_site": "Ga2Zn"}, "end_over_the_start_eV": {"r²SCAN": -0.15, "HSE06": -0.08, "DD-PBE0": -0.09, "HISS": -0.1, "HSE06, relaxed": -0.07}, "barrier_eV": {"r²SCAN": 1.13, "HSE06": 1.23, "DD-PBE0": 1.26, "HISS": 1.39, "HSE06, relaxed": 1.23}, "barrier's_range_across_methods": {"eV": 0.26, "percent_of_their_mean": 21}, "zero-point_change_eV": -0.05, "rates": {"100 °C": {"prefactor_THz": 110.0, "log10_of_the_rate_per_second": {"r²SCAN": -1.2, "HSE06": -2.6, "DD-PBE0": -3.0, "HISS": -4.8, "HSE06, relaxed": -2.6}, "range_in_decades": 3.6}, "250 °C": {"prefactor_THz": 97.0, "log10_of_the_rate_per_second": {"r²SCAN": 3.1, "HSE06": 2.1, "DD-PBE0": 1.8, "HISS": 0.6, "HSE06, relaxed": 2.1}, "range_in_decades": 2.5}, "400 °C": {"prefactor_THz": 92.0, "log10_of_the_rate_per_second": {"r²SCAN": 5.5, "HSE06": 4.7, "DD-PBE0": 4.5, "HISS": 3.5, "HSE06, relaxed": 4.8}, "range_in_decades": 2.0}}}]}, {"charge": "0", "start": {"vacant_O_site_in_the_perfect_film": {"its_metals_(and_how_many_O_each_has)": "Zn at 1.91 Å (4 O), In at 2.16 Å (6 O), In at 2.16 Å (6 O), In at 2.29 Å (6 O)", "Bader_charge_e": -1.3, "electron's_potential_energy_over_the_mean_at_O_eV": 0.02}, "trapped_electrons": {"of_the_highest_filled_level": "Zn with 3 O has 23% (and gains 0.60 e), In with 5 O has 13% (and gains 0.44 e)", "closest_of_those_metals": "Zn–In at 2.71 Å, against 3.34 in the perfect film"}}, "search": "13 relaxations at neighbouring places, 14 NEBs and 16 saddles", "ionising": "It can give electrons to the conduction band. In r²SCAN the lowest such way found has its top 1.00 eV over the start. That is only an upper bound, and has no rate, since the band lies well over its true edge at this k-point. That way is lower than any hop that was found at this charge, so in r²SCAN it would probably ionise first.", "hops": [{"hop": "the vacancy moves", "saddles_on_the_way": 1, "film's_change": {"furthest_move": "O by 3.44 Å", "move_over_0.5_Å": "1 O", "bonds_broken": "1 In–O, 1 Ga–O and 1 Zn–O", "bonds_made": "3 In–O and 1 Zn–O"}, "saddle": {"its_unstable_mode_moves_most": "O", "moving_O's_metals": "Zn at 1.87 Å (4 O), In at 2.00 Å (5 O), In at 2.28 Å (6 O)", "atoms_within_3.5_Å_of_the_moving_O_xyz": "O 0.00 0.00 0.00; Zn 0.73 -1.25 1.19; In -1.37 0.52 -1.35; In 1.92 0.74 -0.97; Ga -0.93 0.84 2.19; O 2.37 -0.07 0.91; O 0.33 1.55 -2.14; O -0.50 -0.90 2.64; O 0.64 1.81 2.47; O -1.08 -0.84 -3.05; O -3.01 -0.77 -1.30; O 2.07 2.64 0.30; Zn 0.31 3.28 1.05; Ga 2.43 1.56 1.95", "imaginary_wavenumber_cm⁻¹": 208}, "end": {"trapped_electrons": {"of_the_highest_filled_level": "In with 4 O has 17% (and gains 0.61 e), Ga with 3 O has 16% (and gains 0.58 e)", "closest_of_those_metals": "In–Ga at 2.82 Å, against 3.63 in the perfect film"}, "metals_about_the_emptied_site": "InGaZn"}, "end_over_the_start_eV": {"r²SCAN": -0.16, "HSE06": -0.15, "DD-PBE0": -0.17, "HISS": -0.26, "HSE06, relaxed": -0.15}, "barrier_eV": {"r²SCAN": 1.82, "HSE06": 2.07, "DD-PBE0": 2.2, "HISS": 2.42, "HSE06, relaxed": 2.06}, "barrier's_range_across_methods": {"eV": 0.6, "percent_of_their_mean": 29}, "zero-point_change_eV": -0.02, "rates": {"100 °C": {"prefactor_THz": 14.0, "log10_of_the_rate_per_second": {"DD-PBE0": -16.6}}, "250 °C": {"prefactor_THz": 14.0, "log10_of_the_rate_per_second": {"DD-PBE0": -8.1}}, "400 °C": {"prefactor_THz": 13.0, "log10_of_the_rate_per_second": {"DD-PBE0": -3.4}}}, "notes": ["At the saddle, in r²SCAN, HSE06, HISS and relaxed HSE06, the highest filled level lies over the conduction edge or within 0.3 eV of it, so in a larger cell the band may take its electrons.", "At the saddle, in HISS, two electrons are unpaired, though the structure was found without spin.", "At the saddle, the program warns of gap_may_close in HISS."]}]}], "note_on_the_runs": "A run of rough relaxations has up to four, with the time of all and the steps of the longest.", "run_times": ["rough r²SCAN relaxations of a search, in our DFT code, 14 runs (167 atoms): 89 to 433 s each on 8 vCPUs (AMD EPYC, Intel Xeon).", "rough r²SCAN bands, with their saddles and descents, in our DFT code, 64 runs (167 atoms): 120 to 1,815 s each on 8 vCPUs (AMD EPYC, Intel Xeon).", "a rough r²SCAN saddle and its descents, in our DFT code, 3 runs (167 atoms): 330 to 507 s each on 4 vCPUs (AMD EPYC, AMD EPYC 9755).", "r²SCAN saddle search and single point, in our DFT code, 5 runs (167 atoms): 242 to 408 s each on 8 vCPUs (AMD EPYC, AMD EPYC 9755).", "single points in HSE06, DD-PBE0, HISS, with the search for lower states, in our DFT code, 2 runs (167 atoms): 37 to 38 s each on one H100.", "HSE06 saddle search and single point, in our DFT code (167 atoms): 28 s on one H100.", "r²SCAN relaxation and single point, in our DFT code, 4 runs (167 atoms): 180 to 227 s each on 8 vCPUs (AMD EPYC, AMD EPYC 9755).", "HSE06 relaxation and single point, in our DFT code (167 atoms): 22 s on one H100.", "the whole cell's rough r²SCAN force constants, by finite differences, in our DFT code, 5 runs (167 atoms): 154 to 248 s each on one H200.", "the whole cell's rough r²SCAN force constants, by finite differences, in our DFT code, 2 runs (167 atoms): 167 to 168 s each on one H100.", "single points in HSE06, DD-PBE0, HISS, with the search for lower states, in our DFT code, 6 runs (167 atoms): 36 to 195 s each on one H200.", "HSE06 saddle search and single point, in our DFT code, 3 runs (167 atoms): 29 to 35 s each on one H200.", "HSE06 relaxation and single point, in our DFT code, 3 runs (167 atoms): 22 to 25 s each on one H200.", "single points in r²SCAN, HSE06, DD-PBE0, HISS, with the search for lower states, in our DFT code, 2 runs (167 atoms): 63 to 64 s each on one H100."]}